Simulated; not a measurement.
{"formula": "La3Ir3Si7", "space_group": "Amm2", "property": "plasma frequency and Fermi velocity", "method": {"name": "r²SCAN", "program": "The DFT code and BoltzTraP2 26.3.1", "known_error": "In our tests on 28 metals, its plasma frequencies missed the measured ones by 13% in the median and were mostly too high, most of all in the magnets Fe and FeSn, at 1.7 and 2.6 times the measured."}, "notes": ["BoltzTraP2 interpolated the bands from 1116 irreducible k-points. The sums over the Fermi surface are at 300 K, without spin–orbit coupling. The plasma frequency is Drude's, unscreened. All electrons are taken to have one mean free path λ, which isn't calculated. Correlations that make electrons heavier are left out."], "values": {"plasma_frequency_eV": 3.43, "rms_fermi_velocity_1e5_m_per_s": 4.58, "resistivity_times_mean_free_path_1e-16_ohm_m2": 20.6, "lowest_plasma_frequency_eV": 1.79, "highest_plasma_frequency_eV": 4.04, "resistivity_times_mean_free_path_along_best_axis_1e-16_ohm_m2": 14.9, "resistivity_times_mean_free_path_along_worst_axis_1e-16_ohm_m2": 59.6}, "structure": {"cell": {"a": 4.313, "b": 4.251, "c": 26.831}, "sites": [["La", "2a", 0, 0, 0], ["La", "2a", 0, 0, 0.3686], ["La", "2b", 0.5, 0, 0.6823], ["Ir", "2a", 0, 0, 0.234], ["Ir", "2b", 0.5, 0, 0.5523], ["Ir", "2b", 0.5, 0, 0.8224], ["Si", "2a", 0, 0, 0.1474], ["Si", "2a", 0, 0, 0.5924], ["Si", "2a", 0, 0, 0.7778], ["Si", "2b", 0.5, 0, 0.093], ["Si", "2b", 0.5, 0, 0.2776], ["Si", "2b", 0.5, 0, 0.4618], ["Si", "2b", 0.5, 0, 0.9108]], "relaxed_in": "r²SCAN", "starting_structure": "a guess, made by putting other elements into another crystal's structure, and relaxing or resizing it with learned potentials"}, "ground_state": {"method": "r²SCAN", "program": "dft", "energy_above_hull_meV_per_atom": 4, "magnetic_order": "none"}, "notes_on_the_results": {"notes": ["The plasma frequency is 4.04 eV along b, 3.96 along a and 1.79 along c, with a root mean square of 3.43. On their own k-mesh, these sums have 0.40 states per eV and atom at the Fermi level.", "The resistivity times λ is 14.9 × 10⁻¹⁶ Ω m² along b, 16.2 along a and 59.6 along c, with a harmonic mean of 20.6."]}, "run_times": {"this_property": ["r²SCAN single point with band energies, 7 runs (13 atoms, 243 k-points): from 16 s (bands at 85 k-points) to 62 s (bands at 1,116 k-points) on 16 vCPUs (AMD EPYC), summing to 4.0 min.", "BoltzTraP2, band interpolation and Boltzmann transport, 4 runs (13 atoms, 6 bands): from 3 s (179 irreducible k-points) to 11 s (1,116 irreducible k-points) on 4 vCPUs (Intel Xeon), summing to 22 s.", "Together these used 65 vCPU-minutes."]}}